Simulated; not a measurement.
{"material": "F-43m ZnTe(110) on I4/m Ba₂CaWO₆(112)", "family": "junctions of semiconductors and insulators", "design": {"substrate": "Ba2CaWO6", "film": "ZnTe", "fit": 1}, "method": "One abrupt interface between two stoichiometric slabs in vacuum, at 0 K, with the film strained to the substrate. Indices are on the axes of each space group's standard setting. Each crystal was relaxed beforehand in r²SCAN+rVV10 in VASP. The learned potential PET-MAD ranked its faces and endings, and with D3 chose the arrangement, and but for magnetic metals and some other magnets set the film's thinning and inner displacements and each slab's far face, which DFT holds as they are. r²SCAN+rVV10 in our DFT code (PAW, 480 eV, dipole correction) relaxed up to 6 Å on each side of the interface, and the same atoms of each slab alone, for up to three pairs of endings. The values are those of the pair with the highest work of separation less the cost of its two cuts, which is the potential's less what the bare slabs gain in DFT. Band edges are those of the unstrained bulk crystals in HSE06, plus any spin–orbit shift from r²SCAN in VASP, lined up by the atoms' potentials in each slab's middle, and followed to the interface along any field there.", "check_against_measurements": {"summary": "The valence offsets were compared with published measurements on 103 pairs, whatever face was measured, and the conduction offsets on 40, many of them derived from measured gaps. They were 0.91 and 0.93 eV off (root mean square). Half of the valence offsets were within 0.38 eV, but 19 missed by over 1 eV, and the worst by 3.9 eV. Sorted afterwards, those with a face that is said to be made neutral by a partly filled plane, or with a warning of a field, did no better than predicting no change, and those with a gap of over 6 eV were about 1.2 eV off. The work and the dipole are unchecked. About a fifth of the library was added after this comparison: most of its magnets, ordered alloys and semimetals, every crystal of over 24 atoms, and those with Pr, Nd or a noble gas.", "properties": {"valence offset": {"bar": "missed, with a mean error in a change of 0.92 eV, against a bar of 0.35 and 1.76 for predicting no change", "least_change_taken_as_resolved": "0.95 eV"}, "conduction offset": {"bar": "missed, with a mean error in a change of 0.70 eV, against a bar of 0.35 and 1.42 for predicting no change", "least_change_taken_as_resolved": "0.95 eV"}}}, "known_limit": "Our DFT code often warns that a k-mesh, which is shifted off Γ, lacks the crystal's symmetry. For 107 bulk crystals with that warning, the HSE06 gaps were within 0.1 eV of VASP's. Its effect on the slabs is untested.", "warnings": ["Nothing tests how far the two crystals would react in time, or whether this interface could be grown. Other faces, endings or oxygen contents can give very different values."], "caution": "Some of these results are doubtful; see the notes after them.", "substrate": {"formula": "Ba2CaWO6", "space_group": "I4/m", "lattice_lengths_A": [5.925, 5.925, 8.382], "face": "(112)", "cells_in_the_ending": 1, "outer_planes_before_relaxing": "O₂, Ba₂CaWO₂ at 1.6 Å, O₄ at 3.1 Å (the cut goes through a plane of O₄, and leaves it partly filled, with O₂)", "on_the_relaxed_bare_face": "each element's outermost atom lies at a depth of 0.0 Å for O, 0.9 Å for Ca, 1.0 Å for Ba and 1.3 Å for W", "hse06_gap_eV": 4.25, "r2scan_rvv10_gap_without_spin_orbit_coupling_eV": 3.27, "spin_orbit_coupling_included": true, "bare_ionisation_energy_eV": 7.08, "bare_electron_affinity_eV": 2.84}, "film": {"formula": "ZnTe", "space_group": "F-43m", "lattice_lengths_A": [6.085, 6.085, 6.085], "face": "(110)", "cells_in_the_ending": 1, "outer_planes_before_relaxing": "ZnTe, ZnTe at 2.2 Å", "on_the_relaxed_bare_face": "each element's outermost atom lies at a depth of 0.0 Å for Te and 0.8 Å for Zn", "note": "The lattice lengths are the unstrained crystal's, and the bare levels the strained film's.", "hse06_gap_eV": 2.03, "r2scan_rvv10_gap_without_spin_orbit_coupling_eV": 1.83, "spin_orbit_coupling_included": true, "bare_ionisation_energy_eV": 5.35, "bare_electron_affinity_eV": 3.31}, "fit": "2 cells of ZnTe(110) on 1 of Ba₂CaWO₆(112), with [001] along [11-1], in 49.7 Å² and 106 atoms; the film is strained by −2.6% and −2.6% in the plane and +2.1% along its normal", "values": {"valence_offset_eV": 2.63, "conduction_offset_eV": 0.41, "work_of_separation_J_per_m2": 0.77, "shortest_distance_across_A": 1.9, "interface_dipole_eV": 0.89, "alignment": "staggered (type II), with the lower conduction edge in Ba₂CaWO₆ and the higher valence edge in ZnTe"}, "standard_errors": {}, "definitions": {"valence_offset_eV": "The film's valence edge less the substrate's.", "conduction_offset_eV": "The film's conduction edge less the substrate's.", "work_of_separation_J_per_m2": "The energy to part the interface into two relaxed slabs, with the film still strained.", "shortest_distance_across_A": "The shortest distance between an atom of the substrate and one of the film.", "interface_dipole_eV": "How far joining raises the film's levels against the substrate's, from where a common vacuum level puts them."}, "search": ["the learned potential PET-MAD, with D3's dispersion, relaxed 32 placings of 2 pairs of endings, and has a work of separation of 0.83 J/m² for this one", "Ba₂CaWO₆ ends, before relaxing and in one cell of its face, in O₂, Ba₂CaWO₂ at 1.6 Å, O₄ at 3.1 Å (the cut goes through a plane of O₄, and leaves it partly filled, with O₂)", "ZnTe ends, before relaxing and in one cell of its face, in ZnTe, ZnTe at 2.2 Å"], "other_endings": ["in the same DFT with Ba₂CaWO₆ ending in O₂, Ba₂CaWO₂ at 1.4 Å, O₄ at 2.8 Å (the cut goes through a plane of O₄, and leaves it partly filled, with O₂), which ranks 0.07 J/m² behind: valence offset +2.38 eV, conduction offset +0.16 eV, dipole +1.20 eV and work of separation 0.66 J/m², with a bare ionisation energy of 6.52 eV for Ba₂CaWO₆ and Zn–O nearest across (its joined cell's furthest atom, of Zn, moved 0.87 Å)"], "bonding": "shortest distance across 1.90 Å (Zn–O, the film's atom first); contacts within 1.17 times their covalent radii and 0.7 Å of both atoms' shortest: Zn–O 2.0 per nm² at 1.90 Å, Te–Ca 4.0 per nm² at 3.57–3.58 Å, Te–Ba 4.0 per nm² at 3.84–3.85 Å", "structure": {"cell_A": [[5.926, 0.0, 0.0], [0.0, 8.379, 0.0], [0.0, 0.0, 53.76]], "symbols": "O O O Ba Ba Ca W O O O O O O Ba Ba Ca W O O O O O O Ba Ba Ca W O O O O O O Ba Ba Ca W O O O O O O Ba Ba Ca W O O O O O O Ba Ba Ca W O O O O O O Ba Ba Ca W O O O Zn Te Zn Te Zn Te Zn Te Zn Te Zn Te Zn Te Zn Te Zn Te Zn Te Zn Te Zn Te Zn Te Zn Te Zn Te Zn Te Zn Te Zn Te", "substrate_atoms": 70, "positions_from_the_learned_potential_A": [[2.26, 8.37, 6.97], [4.61, 4.2, 7.02], [0.14, 2.3, 8.15], [3.06, 6.35, 8.0], [3.06, 2.01, 8.0], [0.29, 8.37, 7.9], [5.86, 4.18, 8.32], [0.15, 6.07, 8.17], [4.9, 4.18, 9.84], [1.76, 4.17, 8.93], [4.31, 8.37, 9.63], [1.52, 0.03, 9.79], [2.95, 6.45, 11.01], [5.92, 1.96, 11.13], [0.0, 6.4, 11.14], [2.94, 4.19, 11.02], [2.96, 8.37, 11.0], [3.02, 1.92, 11.07], [1.61, 8.38, 12.41], [4.33, 8.32, 12.41], [1.36, 4.19, 12.65], [4.57, 4.24, 12.65], [5.89, 2.27, 13.97], [2.97, 6.28, 14.01], [2.97, 2.09, 14.01], [0.0, -0.0, 14.01], [0.0, 4.19, 14.01], [0.04, 6.11, 14.05], [4.57, 4.19, 15.37], [1.36, 4.14, 15.37], [4.32, -0.0, 15.62], [1.61, 0.05, 15.62], [2.93, 6.46, 16.94], [0.0, 2.09, 16.98], [0.0, 6.28, 16.98], [2.97, 4.19, 16.98], [2.97, -0.0, 16.98], [3.0, 1.92, 17.01], [1.61, -0.0, 18.33], [4.32, 8.32, 18.33], [1.36, 4.19, 18.58], [4.57, 4.24, 18.58], [5.89, 2.27, 19.9], [2.96, 6.28, 19.94], [2.96, 2.09, 19.94], [0.0, -0.0, 19.94], [0.0, 4.19, 19.94], [0.04, 6.11, 19.98], [4.57, 4.19, 21.3], [1.36, 4.14, 21.3], [4.32, -0.0, 21.54], [1.61, 0.05, 21.54], [2.91, 6.47, 22.9], [0.0, 1.96, 22.77], [0.01, 6.44, 22.78], [2.99, 4.19, 22.92], [2.97, 0.01, 22.95], [2.97, 1.92, 22.95], [1.64, 0.01, 24.37], [4.39, 8.36, 24.2], [0.93, 4.19, 23.94], [4.11, 4.21, 25.04], [5.77, 2.32, 25.63], [2.91, 6.35, 26.0], [2.92, 2.04, 25.99], [5.78, 0.01, 26.0], [0.07, 4.2, 25.51], [5.79, 6.07, 25.63], [1.43, 4.19, 26.69], [3.86, 0.01, 27.2], [5.18, 4.19, 46.03], [0.5, 6.29, 46.79], [1.71, 6.29, 44.47], [3.26, 4.19, 44.32], [4.72, 4.19, 42.14], [0.33, 6.28, 42.2], [1.74, 6.28, 39.98], [3.28, 4.18, 39.98], [4.71, 4.18, 37.79], [0.31, 6.28, 37.79], [1.74, 6.28, 35.59], [3.28, 4.18, 35.59], [4.69, 4.19, 33.39], [0.31, 6.27, 33.41], [1.72, 6.34, 31.19], [3.25, 4.19, 31.21], [5.23, 4.2, 29.52], [0.42, 6.41, 28.94], [5.18, 0.0, 46.03], [0.5, 2.1, 46.79], [1.71, 2.1, 44.47], [3.26, 0.0, 44.32], [4.72, 8.38, 42.14], [0.33, 2.09, 42.2], [1.74, 2.09, 39.98], [3.28, 8.37, 39.98], [4.71, 8.37, 37.79], [0.31, 2.09, 37.79], [1.74, 2.09, 35.59], [3.28, 8.37, 35.59], [4.73, 8.38, 33.4], [0.31, 2.11, 33.41], [1.72, 2.05, 31.18], [3.29, 0.0, 31.23], [4.55, 0.01, 28.96], [0.42, 1.99, 28.94]], "relaxed_positions_A": [[2.26, 8.37, 6.97], [4.61, 4.2, 7.02], [0.14, 2.3, 8.15], [3.06, 6.35, 8.0], [3.06, 2.01, 8.0], [0.29, 8.37, 7.9], [5.86, 4.18, 8.32], [0.15, 6.07, 8.17], [4.9, 4.18, 9.84], [1.76, 4.17, 8.93], [4.31, 8.37, 9.63], [1.52, 0.03, 9.79], [2.95, 6.45, 11.01], [5.92, 1.96, 11.13], [0.0, 6.4, 11.14], [2.94, 4.19, 11.02], [2.96, 8.37, 11.0], [3.02, 1.92, 11.07], [1.61, 8.38, 12.41], [4.33, 8.32, 12.41], [1.36, 4.19, 12.65], [4.57, 4.24, 12.65], [5.89, 2.27, 13.97], [2.97, 6.28, 14.01], [2.97, 2.09, 14.01], [0.0, 0.0, 14.01], [0.0, 4.19, 14.01], [0.04, 6.11, 14.05], [4.57, 4.19, 15.37], [1.36, 4.14, 15.37], [4.32, 0.0, 15.62], [1.61, 0.05, 15.62], [2.93, 6.46, 16.94], [0.0, 2.09, 16.98], [0.0, 6.28, 16.98], [2.97, 4.19, 16.98], [2.97, 0.0, 16.98], [3.0, 1.92, 17.01], [1.61, 0.0, 18.33], [4.32, 8.32, 18.33], [1.36, 4.19, 18.58], [4.57, 4.24, 18.58], [5.89, 2.27, 19.9], [2.96, 6.28, 19.94], [2.96, 2.09, 19.94], [0.0, 0.0, 19.94], [0.0, 4.19, 19.94], [0.04, 6.11, 19.98], [4.57, 4.19, 21.3], [1.36, 4.14, 21.3], [4.32, 0.0, 21.54], [1.61, 0.05, 21.54], [2.91, 6.47, 22.89], [0.01, 1.96, 22.78], [0.02, 6.44, 22.79], [2.99, 4.2, 22.94], [2.97, 0.01, 22.96], [2.97, 1.93, 22.94], [1.64, 0.0, 24.35], [4.39, 8.36, 24.2], [0.92, 4.2, 23.93], [4.08, 4.21, 25.08], [5.77, 2.31, 25.57], [2.9, 6.36, 26.02], [2.9, 2.04, 26.01], [5.76, 0.01, 26.01], [0.05, 4.2, 25.5], [5.79, 6.08, 25.58], [1.39, 4.19, 26.69], [3.84, 0.01, 27.19], [5.16, 4.2, 46.05], [0.48, 6.3, 46.81], [1.69, 6.3, 44.49], [3.24, 4.2, 44.35], [4.7, 4.2, 42.17], [0.31, 6.29, 42.22], [1.72, 6.29, 40.01], [3.26, 4.19, 40.01], [4.69, 4.19, 37.81], [0.29, 6.29, 37.81], [1.72, 6.29, 35.61], [3.26, 4.19, 35.61], [4.66, 4.19, 33.41], [0.29, 6.27, 33.42], [1.69, 6.34, 31.21], [3.24, 4.19, 31.2], [5.22, 4.19, 29.52], [0.4, 6.41, 28.94], [5.16, 0.01, 46.05], [0.48, 2.11, 46.81], [1.69, 2.11, 44.49], [3.24, 0.01, 44.35], [4.7, 8.39, 42.17], [0.31, 2.1, 42.22], [1.72, 2.1, 40.01], [3.26, 8.38, 40.01], [4.69, 8.38, 37.81], [0.29, 2.1, 37.81], [1.72, 2.1, 35.61], [3.26, 8.38, 35.61], [4.71, 8.38, 33.43], [0.29, 2.11, 33.42], [1.69, 2.04, 31.21], [3.27, 0.0, 31.24], [4.53, 0.01, 28.97], [0.41, 1.98, 28.94]], "largest_force_eV_per_A": 0.067}, "notes_on_the_results": {"warnings": ["Ba₂CaWO₆'s bare levels, and so the dipole, are those of its partly filled plane, and may be far from a real surface's. So may the line-up, where the crystals hardly bond."]}, "run_times": ["structure search with the learned potential PET-MAD and D3 (106 atoms): 203 s on 16 vCPUs (AMD EPYC).", "r²SCAN+rVV10 potentials and edges of a bulk crystal in our DFT code, 2 runs (2 to 10 atoms): 4 to 16 s each on 16 vCPUs (AMD EPYC, Intel Xeon).", "HSE06 band edges of a bulk crystal in our DFT code, 2 runs (2 to 10 atoms): 11 to 26 s each on 16 vCPUs (AMD EPYC, Intel Xeon).", "r²SCAN+rVV10 relaxation of a slab in our DFT code, 5 runs (36 to 106 atoms): 48 to 681 s each on 16 vCPUs (AMD EPYC, Intel Xeon).", "r²SCAN+rVV10 single point of a slab in our DFT code, 5 runs (36 to 106 atoms): 35 to 344 s each on 16 vCPUs (AMD EPYC, Intel Xeon)."]}